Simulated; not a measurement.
{"material": "Fd-3m C(100) on P2/c ZnWO₄(110)", "family": "junctions of semiconductors and insulators", "design": {"substrate": "ZnWO4", "film": "C", "fit": 1}, "method": "One abrupt interface between two stoichiometric slabs in vacuum, at 0 K, with the film strained to the substrate. Indices are on the axes of each space group's standard setting. Each crystal was relaxed beforehand in r²SCAN+rVV10 in VASP. The learned potential PET-MAD ranked its faces and endings, and with D3 chose the arrangement, and but for magnetic metals and some other magnets set the film's thinning and inner displacements and each slab's far face, which DFT holds as they are. r²SCAN+rVV10 in our DFT code (PAW, 480 eV, dipole correction) relaxed up to 6 Å on each side of the interface, and the same atoms of each slab alone, for up to three pairs of endings. The values are those of the pair with the highest work of separation less the cost of its two cuts, which is the potential's less what the bare slabs gain in DFT. Band edges are those of the unstrained bulk crystals in HSE06, plus any spin–orbit shift from r²SCAN in VASP, lined up by the atoms' potentials in each slab's middle, and followed to the interface along any field there.", "check_against_measurements": {"summary": "The valence offsets were compared with published measurements on 103 pairs, whatever face was measured, and the conduction offsets on 40, many of them derived from measured gaps. They were 0.91 and 0.93 eV off (root mean square). Half of the valence offsets were within 0.38 eV, but 19 missed by over 1 eV, and the worst by 3.9 eV. Sorted afterwards, those with a face that is said to be made neutral by a partly filled plane, or with a warning of a field, did no better than predicting no change, and those with a gap of over 6 eV were about 1.2 eV off. The work and the dipole are unchecked. About a fifth of the library was added after this comparison: most of its magnets, ordered alloys and semimetals, every crystal of over 24 atoms, and those with Pr, Nd or a noble gas.", "properties": {"valence offset": {"bar": "missed, with a mean error in a change of 0.92 eV, against a bar of 0.35 and 1.76 for predicting no change", "least_change_taken_as_resolved": "0.95 eV"}, "conduction offset": {"bar": "missed, with a mean error in a change of 0.70 eV, against a bar of 0.35 and 1.42 for predicting no change", "least_change_taken_as_resolved": "0.95 eV"}}}, "known_limit": "Our DFT code often warns that a k-mesh, which is shifted off Γ, lacks the crystal's symmetry. For 107 bulk crystals with that warning, the HSE06 gaps were within 0.1 eV of VASP's. Its effect on the slabs is untested.", "warnings": ["Nothing tests how far the two crystals would react in time, or whether this interface could be grown. Other faces, endings or oxygen contents can give very different values."], "caution": "Some of these results are doubtful; see the notes after them.", "substrate": {"formula": "ZnWO4", "space_group": "P2/c", "lattice_lengths_A": [4.661, 5.689, 4.908], "face": "(110)", "cells_in_the_ending": 1, "outer_planes_before_relaxing": "ZnWO₂, O₂ at 0.8 Å, O₂ at 2.0 Å, ZnWO₂ at 2.7 Å", "on_the_relaxed_bare_face": "each element's outermost atom lies at a depth of 0.0 Å for O, 1.0 Å for W and 1.1 Å for Zn", "hse06_gap_eV": 4.35, "r2scan_rvv10_gap_without_spin_orbit_coupling_eV": 3.26, "spin_orbit_coupling_included": true, "bare_ionisation_energy_eV": 9.32, "bare_electron_affinity_eV": 4.97}, "film": {"formula": "C", "space_group": "Fd-3m", "lattice_lengths_A": [3.559, 3.559, 3.559], "face": "(100)", "cells_in_the_ending": 1, "outer_planes_before_relaxing": "C, C at 0.9 Å, C at 1.8 Å, C at 2.7 Å", "note": "The lattice lengths are the unstrained crystal's, and the bare levels the strained film's.", "hse06_gap_eV": 5.3, "r2scan_rvv10_gap_without_spin_orbit_coupling_eV": 4.34, "spin_orbit_coupling_included": false, "bare_ionisation_energy_eV": 6.57, "bare_electron_affinity_eV": 1.27}, "fit": "6 cells of C(100) on 1 of ZnWO₄(110), with [011] along [001], in 36.1 Å² and 168 atoms; the film is strained by −2.3% and −2.8% in the plane and +0.6% along its normal", "values": {"valence_offset_eV": 2.3, "conduction_offset_eV": 3.26, "work_of_separation_J_per_m2": 1.6, "shortest_distance_across_A": 1.43, "interface_dipole_eV": -0.44, "alignment": "staggered (type II), with the lower conduction edge in ZnWO₄ and the higher valence edge in C"}, "standard_errors": {}, "definitions": {"valence_offset_eV": "The film's valence edge less the substrate's.", "conduction_offset_eV": "The film's conduction edge less the substrate's.", "work_of_separation_J_per_m2": "The energy to part the interface into two relaxed slabs, with the film still strained.", "shortest_distance_across_A": "The shortest distance between an atom of the substrate and one of the film.", "interface_dipole_eV": "How far joining raises the film's levels against the substrate's, from where a common vacuum level puts them."}, "search": ["the learned potential PET-MAD, with D3's dispersion, relaxed 32 placings of 2 pairs of endings, and has a work of separation of 1.23 J/m² for this one", "ZnWO₄ ends, before relaxing and in one cell of its face, in ZnWO₂, O₂ at 0.8 Å, O₂ at 2.0 Å, ZnWO₂ at 2.7 Å", "C ends, before relaxing and in one cell of its face, in C, C at 0.9 Å, C at 1.8 Å, C at 2.7 Å", "the far face of C, away from the interface, is capped with hydrogen, which the count of atoms includes"], "other_endings": ["in the same DFT with ZnWO₄ ending in O, O at 1.1 Å, ZnWO₂ at 1.8 Å, ZnWO₂ at 2.8 Å (the cut goes through a plane of O₂, and leaves it partly filled, with O), which ranks 0.66 J/m² behind: valence offset +0.85 eV, conduction offset +1.81 eV, dipole −2.13 eV and work of separation 0.88 J/m², with a bare ionisation energy of 9.55 eV for ZnWO₄ and C–O nearest across (its joined cell's furthest atom, of Zn, moved 1.58 Å; less sure, for states deep in a bare slab's gap, a rearranged joined cell and the start of a reaction or of mixing)"], "bonding": "shortest distance across 1.43 Å (C–O, the film's atom first); contacts within 1.17 times their covalent radii and 0.7 Å of both atoms' shortest: C–O 5.5 per nm² at 1.43–1.45 Å, C–Zn 2.8 per nm² at 2.03 Å, C–W 2.8 per nm² at 2.31 Å", "structure": {"cell_A": [[4.908, 0.0, 0.0], [-0.039, 7.354, 0.0], [0.0, 0.0, 48.0]], "symbols": "O O Zn W O O O O W Zn O O O O Zn W O O O O W Zn O O O O Zn W O O O O W Zn O O O O Zn W O O O O W Zn O O O O Zn W O O O O W Zn O O C C C C C C C C C C C C C C C C H H C C C C C C C C C C C C C C C C H H C C C C C C C C C C C C C C C C H H C C C C C C C C C C C C C C C C H H C C C C C C C C C C C C C C C C H H C C C C C C C C C C C C C C C C H H", "substrate_atoms": 60, "positions_from_the_learned_potential_A": [[4.23, 4.65, 7.32], [3.62, 1.73, 7.09], [4.06, 6.29, 8.19], [3.6, 3.13, 8.1], [1.92, 3.53, 8.49], [0.62, 0.1, 8.6], [4.44, 2.74, 9.67], [2.83, 6.39, 9.71], [1.32, 0.03, 10.23], [1.23, 3.64, 10.31], [2.06, 1.62, 10.49], [0.33, 5.46, 10.46], [4.67, 0.31, 11.3], [2.96, 4.18, 11.36], [3.75, 2.11, 11.53], [3.73, 5.77, 11.59], [2.17, 6.74, 12.06], [0.54, 3.07, 12.24], [4.48, 5.67, 13.2], [2.84, 1.99, 13.35], [1.29, 2.97, 13.86], [1.27, 6.63, 13.88], [2.03, 4.59, 14.08], [0.38, 1.06, 14.11], [4.64, 3.28, 14.92], [2.96, 7.1, 14.96], [3.72, 5.06, 15.16], [3.74, 1.37, 15.18], [2.19, 2.35, 15.68], [0.51, 6.03, 15.84], [4.48, 1.26, 16.81], [2.8, 4.94, 16.96], [1.25, 5.93, 17.47], [1.27, 2.23, 17.48], [2.03, 0.19, 17.69], [0.34, 4.02, 17.72], [4.6, 6.23, 18.53], [2.96, 2.7, 18.56], [3.72, 0.66, 18.77], [3.7, 4.32, 18.78], [2.15, 5.3, 19.29], [0.51, 1.63, 19.44], [4.45, 4.25, 20.41], [2.81, 0.55, 20.6], [1.24, 1.51, 21.06], [1.25, 5.22, 21.09], [1.93, 3.14, 21.26], [0.3, 6.97, 21.34], [4.62, 1.85, 22.15], [2.89, 5.69, 22.28], [3.67, 3.64, 22.22], [3.69, 7.29, 22.47], [2.15, 0.85, 22.96], [0.35, 4.62, 23.08], [4.54, 7.3, 24.03], [2.53, 3.27, 23.87], [1.22, 4.15, 24.58], [1.4, 0.59, 24.76], [1.8, 5.78, 25.31], [4.66, 3.28, 25.35], [0.83, 3.38, 39.88], [0.68, 4.61, 39.03], [1.91, 4.61, 38.13], [1.92, 3.38, 37.24], [0.69, 3.38, 36.35], [0.68, 4.61, 35.46], [1.91, 4.61, 34.57], [1.92, 3.38, 33.67], [0.69, 3.38, 32.78], [0.68, 4.61, 31.88], [1.91, 4.61, 30.99], [1.9, 3.38, 30.1], [0.69, 3.38, 29.15], [0.7, 4.61, 28.23], [2.02, 4.6, 27.44], [2.31, 3.41, 26.55], [0.47, 3.37, 40.91], [1.84, 3.39, 40.12], [0.85, 0.93, 39.88], [0.69, 2.15, 39.03], [1.92, 2.15, 38.13], [1.93, 0.93, 37.24], [0.7, 0.93, 36.35], [0.7, 2.15, 35.46], [1.92, 2.15, 34.57], [1.93, 0.93, 33.67], [0.7, 0.93, 32.78], [0.7, 2.15, 31.88], [1.92, 2.15, 30.99], [1.92, 0.93, 30.09], [0.71, 0.92, 29.15], [0.69, 2.15, 28.2], [1.99, 2.17, 27.36], [2.35, 0.92, 26.54], [0.49, 0.92, 40.91], [1.86, 0.94, 40.12], [0.82, 5.83, 39.88], [0.67, 7.06, 39.03], [1.9, 7.06, 38.13], [1.9, 5.83, 37.24], [0.68, 5.83, 36.35], [0.67, 7.06, 35.46], [1.9, 7.06, 34.57], [1.9, 5.83, 33.67], [0.68, 5.83, 32.78], [0.67, 7.06, 31.88], [1.9, 7.06, 30.99], [1.89, 5.83, 30.09], [0.68, 5.83, 29.16], [0.68, 7.06, 28.21], [1.99, 7.06, 27.4], [2.39, 5.82, 26.63], [0.46, 5.82, 40.91], [1.83, 5.84, 40.12], [3.29, 3.38, 39.88], [3.13, 4.61, 39.03], [4.36, 4.61, 38.13], [4.37, 3.38, 37.24], [3.14, 3.38, 36.35], [3.14, 4.61, 35.46], [4.36, 4.61, 34.57], [4.37, 3.38, 33.67], [3.14, 3.38, 32.78], [3.14, 4.61, 31.88], [4.36, 4.61, 30.99], [4.38, 3.38, 30.1], [3.14, 3.38, 29.26], [3.15, 4.6, 28.41], [4.31, 4.61, 27.41], [3.95, 3.37, 26.58], [2.93, 3.37, 40.91], [4.3, 3.39, 40.12], [3.3, 0.93, 39.88], [3.15, 2.15, 39.03], [4.38, 2.15, 38.13], [4.38, 0.93, 37.24], [3.16, 0.93, 36.35], [3.15, 2.15, 35.46], [4.38, 2.15, 34.57], [4.38, 0.93, 33.67], [3.16, 0.93, 32.78], [3.15, 2.15, 31.88], [4.38, 2.15, 30.99], [4.4, 0.93, 30.09], [3.15, 0.93, 29.25], [3.13, 2.17, 28.39], [4.29, 2.14, 27.4], [3.88, 0.93, 26.69], [2.94, 0.92, 40.91], [4.31, 0.94, 40.12], [3.28, 5.83, 39.88], [3.12, 7.06, 39.03], [4.35, 7.06, 38.13], [4.36, 5.83, 37.24], [3.13, 5.83, 36.35], [3.12, 7.06, 35.46], [4.35, 7.06, 34.57], [4.36, 5.83, 33.67], [3.13, 5.83, 32.78], [3.12, 7.06, 31.88], [4.35, 7.06, 30.99], [4.37, 5.83, 30.1], [3.14, 5.84, 29.25], [3.12, 7.06, 28.4], [4.31, 7.05, 27.36], [3.94, 5.81, 26.66], [2.91, 5.82, 40.91], [4.28, 5.84, 40.12]], "relaxed_positions_A": [[4.23, 4.65, 7.32], [3.62, 1.73, 7.09], [4.06, 6.29, 8.19], [3.6, 3.13, 8.1], [1.92, 3.53, 8.49], [0.62, 0.1, 8.6], [4.44, 2.74, 9.67], [2.83, 6.39, 9.71], [1.32, 0.03, 10.23], [1.23, 3.64, 10.31], [2.06, 1.62, 10.49], [0.33, 5.46, 10.46], [4.67, 0.31, 11.3], [2.96, 4.18, 11.36], [3.75, 2.11, 11.53], [3.73, 5.77, 11.59], [2.17, 6.74, 12.06], [0.54, 3.07, 12.24], [4.48, 5.67, 13.2], [2.84, 1.99, 13.35], [1.29, 2.97, 13.86], [1.27, 6.63, 13.88], [2.03, 4.59, 14.08], [0.38, 1.06, 14.11], [4.64, 3.28, 14.92], [2.96, 7.1, 14.96], [3.72, 5.06, 15.16], [3.74, 1.37, 15.18], [2.19, 2.35, 15.68], [0.51, 6.03, 15.84], [4.48, 1.26, 16.81], [2.8, 4.94, 16.96], [1.25, 5.93, 17.47], [1.27, 2.23, 17.48], [2.03, 0.19, 17.69], [0.34, 4.02, 17.72], [4.6, 6.23, 18.53], [2.96, 2.7, 18.56], [3.72, 0.66, 18.77], [3.7, 4.32, 18.78], [2.15, 5.3, 19.29], [0.51, 1.63, 19.44], [4.45, 4.23, 20.41], [2.82, 0.54, 20.58], [1.26, 1.51, 21.06], [1.25, 5.2, 21.12], [1.97, 3.14, 21.24], [0.3, 6.97, 21.31], [4.64, 1.85, 22.16], [2.92, 5.65, 22.26], [3.71, 3.64, 22.26], [3.71, 7.27, 22.45], [2.16, 0.82, 22.91], [0.37, 4.66, 23.08], [4.52, 7.27, 24.03], [2.51, 3.19, 23.84], [1.24, 4.11, 24.59], [1.41, 0.56, 24.74], [1.86, 5.76, 25.25], [4.66, 3.23, 25.31], [0.86, 3.38, 39.85], [0.71, 4.61, 39.01], [1.94, 4.6, 38.1], [1.95, 3.38, 37.21], [0.72, 3.38, 36.32], [0.71, 4.6, 35.43], [1.94, 4.6, 34.54], [1.95, 3.38, 33.64], [0.72, 3.38, 32.75], [0.71, 4.6, 31.85], [1.94, 4.6, 30.96], [1.93, 3.38, 30.07], [0.72, 3.38, 29.13], [0.72, 4.61, 28.2], [2.04, 4.61, 27.41], [2.31, 3.42, 26.52], [0.5, 3.37, 40.88], [1.87, 3.39, 40.09], [0.88, 0.93, 39.85], [0.72, 2.15, 39.01], [1.95, 2.15, 38.1], [1.96, 0.93, 37.21], [0.73, 0.93, 36.32], [0.72, 2.15, 35.43], [1.95, 2.15, 34.54], [1.96, 0.93, 33.64], [0.73, 0.93, 32.75], [0.72, 2.15, 31.85], [1.95, 2.15, 30.96], [1.94, 0.92, 30.06], [0.73, 0.92, 29.11], [0.71, 2.16, 28.18], [2.0, 2.17, 27.33], [2.36, 0.92, 26.51], [0.52, 0.92, 40.88], [1.88, 0.94, 40.09], [0.85, 5.83, 39.85], [0.7, 7.06, 39.01], [1.92, 7.06, 38.1], [1.93, 5.83, 37.21], [0.71, 5.83, 36.32], [0.7, 7.06, 35.43], [1.93, 7.06, 34.54], [1.93, 5.83, 33.64], [0.71, 5.83, 32.75], [0.7, 7.06, 31.85], [1.93, 7.06, 30.96], [1.93, 5.84, 30.06], [0.71, 5.83, 29.12], [0.71, 7.05, 28.17], [2.01, 7.05, 27.36], [2.42, 5.82, 26.59], [0.49, 5.82, 40.88], [1.86, 5.84, 40.09], [3.32, 3.38, 39.85], [3.16, 4.61, 39.01], [4.39, 4.6, 38.1], [4.4, 3.38, 37.21], [3.17, 3.38, 36.32], [3.17, 4.6, 35.43], [4.39, 4.6, 34.54], [4.4, 3.38, 33.64], [3.17, 3.38, 32.75], [3.17, 4.6, 31.85], [4.39, 4.6, 30.96], [4.41, 3.38, 30.06], [3.16, 3.38, 29.23], [3.17, 4.59, 28.38], [4.33, 4.6, 27.39], [3.97, 3.36, 26.55], [2.96, 3.37, 40.88], [4.33, 3.39, 40.09], [3.33, 0.93, 39.85], [3.18, 2.15, 39.01], [4.4, 2.15, 38.1], [4.41, 0.93, 37.21], [3.19, 0.93, 36.32], [3.18, 2.15, 35.43], [4.41, 2.15, 34.54], [4.41, 0.93, 33.64], [3.19, 0.93, 32.75], [3.18, 2.15, 31.85], [4.41, 2.15, 30.96], [4.42, 0.93, 30.06], [3.18, 0.93, 29.2], [3.14, 2.16, 28.36], [4.3, 2.14, 27.39], [3.91, 0.93, 26.67], [2.97, 0.92, 40.88], [4.34, 0.94, 40.09], [3.31, 5.83, 39.85], [3.15, 7.06, 39.01], [4.38, 7.06, 38.1], [4.39, 5.83, 37.21], [3.16, 5.83, 36.32], [3.15, 7.06, 35.43], [4.38, 7.06, 34.54], [4.39, 5.83, 33.64], [3.16, 5.83, 32.75], [3.15, 7.06, 31.85], [4.38, 7.06, 30.96], [4.4, 5.83, 30.06], [3.18, 5.83, 29.21], [3.15, 7.06, 28.35], [4.37, 7.04, 27.27], [3.98, 5.8, 26.59], [2.94, 5.82, 40.88], [4.31, 5.84, 40.09]], "largest_force_eV_per_A": 0.184}, "notes_on_the_results": {"warnings": ["Alone, the slab of C has states deep in its gap, as a face that isn't fully reconstructed does. Its bare levels, the dipole and the work may therefore be far from a real surface's, and so may the line-up where the crystals hardly bond.", "The crystals have begun to react or mix, and the values include that. These atoms have lost at least half of their shortest bonds to their own crystal, and are bonded to the other: 1 O of ZnWO₄ (from Zn to C)."]}, "run_times": ["structure search with the learned potential PET-MAD and D3 (168 atoms): 697 s on 16 vCPUs (AMD EPYC).", "r²SCAN+rVV10 potentials and edges of a bulk crystal in our DFT code, 2 runs (2 to 12 atoms): 7 to 11 s each on 16 vCPUs (AMD EPYC, Intel Xeon).", "HSE06 band edges of a bulk crystal in our DFT code, 2 runs (2 to 12 atoms): 4 to 9 s each on 16 vCPUs (AMD EPYC).", "r²SCAN+rVV10 relaxation of a slab in our DFT code, 7 runs (60 to 168 atoms): 33 to 1,251 s each on 16 vCPUs (AMD EPYC, Intel Xeon).", "r²SCAN+rVV10 single point of a slab in our DFT code, 5 runs (60 to 168 atoms): 29 to 272 s each on 16 vCPUs (AMD EPYC, Intel Xeon)."]}